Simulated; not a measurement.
{"material": "P6₃/mcm Ta₅N₆(10-10) on Pnma Sr₃SiO(010)", "family": "metals on semiconductors and insulators", "design": {"substrate": "Sr3SiO", "film": "Ta5N6", "fit": 1}, "method": "One abrupt interface between two stoichiometric slabs in vacuum, at 0 K, with the film strained to the substrate. Indices are on the axes of each space group's standard setting. Each crystal was relaxed beforehand in r²SCAN+rVV10 in VASP. The learned potential PET-MAD ranked its faces and endings, and with D3 chose the arrangement, and but for magnetic metals and some other magnets set the film's thinning and inner displacements and each slab's far face, which DFT holds as they are. r²SCAN+rVV10 in our DFT code (PAW, 480 eV, dipole correction) relaxed up to 6 Å on each side of the interface, and the same atoms of each slab alone, for up to three pairs of endings. The values are those of the pair with the highest work of separation less the cost of its two cuts, which is the potential's less what the bare slabs gain in DFT. Band edges are those of the unstrained bulk crystals in HSE06, plus any spin–orbit shift from r²SCAN in VASP, lined up by the atoms' potentials in each slab's middle, and followed to the interface along any field there.", "check_against_measurements": {"summary": "The barriers were compared with published measurements on 249 pairs, whatever face was measured and with a pair's two barriers related by its measured gap, and were 0.45 eV off for electrons and 0.53 for holes (root mean square), with the largest misses on wide gaps. Their differences between two substrates under one metal beat predicting none, though for electrons only narrowly without the gaps of over 5 eV, but those between two metals on one substrate didn't: they were 0.44 eV off against 0.38, though 70% of those measured at 0.2 eV or more had the right sign. The works were compared with those of 62 pairs, mostly from liquid drops on ceramics or glass and then raised by 28% (the median by which the solid metals' calculated surface energies exceed their liquids' measured surface tensions), and were 0.76 J/m² too high on average, most of all on nitrides, SiC and diamond, and their differences were worse than predicting none (1.04 against 0.54 J/m²). The dipole is unchecked. Where two metals' barriers were calculated to differ by 0.65 eV or more, the measured difference was typically a third of that, so a ranking of metals is the calculation's, and may not hold in real contacts. The 25 electron barriers that were calculated at 0.6 eV or less, with 1.5 eV or more for holes, were 0.5 eV too low on average. About a fifth of the library was added after this comparison: most of its magnets, ordered alloys and semimetals, every crystal of over 24 atoms, and those with Pr, Nd or a noble gas. Eleven electron barriers with those metals, seven of them Cr's, were then 0.77 eV off, or 0.43 without Cr on BN, which was 2.2 eV too low. Three more were stopped unfinished.", "properties": {"electron barrier": {"bar": "missed, with an error in a change of substrate of 0.63 eV, against a bar of 0.40 and 1.31 for predicting no change", "least_change_taken_as_resolved": "0.65 eV"}, "hole barrier": {"bar": "missed, with an error in a change of substrate of 0.80 eV, against a bar of 0.40 and 1.71 for predicting no change", "least_change_taken_as_resolved": "0.8 eV"}}, "failed": {"a barrier's change between two metals on one substrate": "an error of 0.44 eV, against a bar of 0.40 and 0.38 for predicting no change", "work of separation": "an error in a change of 1.04 J/m², against a bar of 0.45 and 0.54 for predicting no change"}}, "known_limit": "Against measurements of liquid metals on crystals with a gap, this method's works of separation did worse than predicting no change. They are those of ideal, clean faces, and can be many times the measured ones, above all on diamond, SiC and nitrides.", "warnings": ["Nothing tests how far the two crystals would react in time, or whether this interface could be grown. Other faces, endings or oxygen contents can give very different values."], "caution": "Some of these results are doubtful; see the notes after them.", "substrate": {"formula": "Sr3SiO", "space_group": "Pnma", "lattice_lengths_A": [7.107, 10.057, 7.12], "face": "(010)", "cells_in_the_ending": 1, "outer_planes_before_relaxing": "Sr₂O, Sr₂Si₂ at 2.5 Å (the cut goes through a plane of Sr₄O₂, and leaves it partly filled, with Sr₂O)", "on_the_relaxed_bare_face": "each element's outermost atom lies at a depth of 0.0 Å for O, 0.2 Å for Sr and 2.4 Å for Si", "hse06_gap_eV": 0.68, "r2scan_rvv10_gap_without_spin_orbit_coupling_eV": 0.47, "spin_orbit_coupling_included": true, "bare_ionisation_energy_eV": 2.23, "bare_electron_affinity_eV": 1.54}, "film": {"formula": "Ta5N6", "space_group": "P6_3/mcm", "lattice_lengths_A": [5.175, 5.175, 10.404], "face": "(10-10)", "cells_in_the_ending": 1, "outer_planes_before_relaxing": "Ta₂N₄, Ta₄N₄ at 1.5 Å, Ta₄N₄ at 3.0 Å", "on_the_relaxed_bare_face": "each element's outermost atom lies at a depth of 0.0 Å for N and 0.1 Å for Ta", "note": "The lattice lengths are the unstrained crystal's, and the bare levels the strained film's.", "bare_work_function_eV": 3.97}, "fit": "2 cells of Ta₅N₆(10-10) on 2 of Sr₃SiO(010), with [1-210] along [10-1], in 101.2 Å² and 232 atoms; the film is strained by −2.8% and −3.3% in the plane and +2.5% along its normal", "values": {"electron_barrier_eV": 0.73, "hole_barrier_eV": -0.05, "work_of_separation_J_per_m2": 2.57, "shortest_distance_across_A": 1.87, "interface_dipole_eV": 1.7}, "standard_errors": {"work_of_separation_J_per_m2": 0.13, "electron_barrier_eV": 0.21, "hole_barrier_eV": 0.21, "interface_dipole_eV": 0.24, "shortest_distance_across_A": 0.02}, "definitions": {"electron_barrier_eV": "The substrate's conduction edge less the Fermi level.", "hole_barrier_eV": "The Fermi level less the substrate's valence edge.", "work_of_separation_J_per_m2": "The energy to part the interface into two relaxed slabs, with the film still strained.", "shortest_distance_across_A": "The shortest distance between an atom of the substrate and one of the film.", "interface_dipole_eV": "How far joining raises the film's levels against the substrate's, from where a common vacuum level puts them.", "standard_errors": "Rough allowances for tied endings, a field in a slab, charge in r²SCAN's bands or a semimetal's gap on the k-mesh. They aren't statistical, and leave out the method's own error."}, "search": ["the learned potential PET-MAD, with D3's dispersion, relaxed 64 placings of 3 pairs of endings, and has a work of separation of 2.54 J/m² for this one", "Sr₃SiO ends, before relaxing and in one cell of its face, in Sr₂O, Sr₂Si₂ at 2.5 Å (the cut goes through a plane of Sr₄O₂, and leaves it partly filled, with Sr₂O)", "Ta₅N₆ ends, before relaxing and in one cell of its face, in Ta₂N₄, Ta₄N₄ at 1.5 Å, Ta₄N₄ at 3.0 Å"], "other_endings": ["in the same DFT with Ta₅N₆ ending in TaN₂, Ta₄N₄ at 1.5 Å, Ta₄N₄ at 3.0 Å (the cut goes through a plane of Ta₂N₄, and leaves it partly filled, with TaN₂), which ranks 0.01 J/m² behind: electron barrier 0.64 eV, hole barrier 0.05 eV, dipole +1.96 eV and work of separation 2.31 J/m², with a bare work function of 4.14 eV for Ta₅N₆ and Ta–O nearest across (its joined cell's furthest atom, of O, moved 3.87 Å; less sure, for charge in r²SCAN's own bands, states deep in a bare slab's gap and a rearranged joined cell)", "in the same DFT with Ta₅N₆ ending in Ta₄N₄, Ta₄N₄ at 1.5 Å, which ranks 0.24 J/m² behind: electron barrier 0.84 eV, hole barrier −0.16 eV, dipole +1.59 eV and work of separation 2.35 J/m², with a bare work function of 3.97 eV for Ta₅N₆ and Ta–O nearest across (its joined cell's furthest atom, of Sr, moved 2.59 Å; less sure, for charge in r²SCAN's own bands, a negative barrier, states deep in a bare slab's gap and a rearranged joined cell)", "another pair of endings ties with the first, in this ranking or in the potential's alone, so its values could have come first"], "bonding": "shortest distance across 1.87 Å (Ta–O, the film's atom first); contacts within 1.17 times their covalent radii and 0.7 Å of both atoms' shortest: Ta–O 2.0 per nm² at 1.87 Å, N–Sr 7.9 per nm² at 2.53–2.59 Å, Ta–Sr 2.0 per nm² at 4.06 Å", "structure": {"cell_A": [[7.107, 7.12, 0.0], [-7.107, 7.12, 0.0], [0.0, 0.0, 51.84]], "symbols": "O Sr Sr Sr Sr Si Si Sr Sr O O Sr Sr Sr Sr Si Si Sr Sr O O Sr Sr Sr Sr Si Si Sr Sr O O Sr Sr Sr Sr Si Si Sr Sr O O Sr Sr Sr Sr Si Si Sr Sr O O Sr Sr Sr Sr Si Si Sr Sr O O Sr Sr Sr Sr Si Si Sr Sr O O Sr Sr Sr Sr Si Si Sr Sr O O Sr Sr Sr Sr Si Si Sr Sr O O Sr Sr Sr Sr Si Si Sr Sr O Ta Ta Ta Ta N N N N N N N N Ta Ta Ta Ta Ta Ta N N N N Ta Ta Ta Ta N N N N N N N N Ta Ta Ta Ta Ta Ta N N N N Ta Ta Ta Ta N N N N N N N N Ta Ta Ta Ta Ta Ta N N N N Ta Ta Ta Ta N N N N N N N N Ta Ta Ta Ta Ta Ta N N N N Ta Ta Ta Ta N N N N N N N N Ta Ta Ta Ta Ta Ta N N N N Ta Ta Ta Ta N N N N N N N N Ta Ta Ta Ta Ta Ta N N N N", "substrate_atoms": 100, "positions_from_the_learned_potential_A": [[3.63, 3.91, 6.54], [2.03, 5.37, 6.79], [-1.62, 12.12, 6.74], [-0.09, 7.72, 8.85], [-3.64, 9.92, 8.58], [3.83, 6.9, 8.88], [0.22, 3.66, 8.92], [-1.59, 12.23, 11.01], [1.99, 5.5, 10.99], [0.02, 0.05, 11.32], [-3.54, 10.63, 11.39], [1.6, 1.99, 11.67], [-1.99, 8.7, 11.67], [0.04, 6.72, 13.87], [3.6, 3.96, 13.87], [-3.67, 7.15, 13.87], [-0.12, 10.66, 13.87], [-1.95, 8.72, 16.09], [1.6, 1.96, 16.09], [3.55, 3.56, 16.38], [0.0, 0.0, 16.38], [1.95, 5.52, 16.67], [-1.6, 12.28, 16.67], [-0.04, 7.52, 18.89], [-3.6, 10.28, 18.89], [3.67, 7.1, 18.89], [0.12, 3.58, 18.89], [-1.6, 12.28, 21.12], [1.95, 5.52, 21.12], [0.0, 0.0, 21.41], [3.55, 3.56, 21.41], [1.6, 1.96, 21.7], [-1.95, 8.72, 21.7], [0.04, 6.72, 23.92], [3.6, 3.96, 23.92], [-3.67, 7.15, 23.92], [-0.12, 10.66, 23.92], [-1.87, 8.82, 26.28], [1.67, 1.83, 26.28], [3.52, 3.57, 26.45], [-0.04, 14.19, 26.43], [1.83, 5.41, 26.7], [-1.74, 12.38, 26.69], [0.07, 7.46, 29.15], [-3.7, 10.35, 29.15], [3.5, 7.27, 28.6], [0.05, 3.41, 28.6], [-0.1, 10.81, 31.68], [3.57, 7.04, 31.68], [6.05, 6.16, 31.37], [-3.48, 3.91, 6.54], [-5.08, 5.37, 6.79], [-1.62, 5.0, 6.74], [-0.09, 0.6, 8.85], [3.47, 9.92, 8.58], [-3.28, 6.9, 8.88], [0.22, 10.78, 8.92], [-1.59, 5.11, 11.01], [-5.12, 5.5, 10.99], [0.02, 7.17, 11.32], [3.57, 10.63, 11.39], [1.6, 9.11, 11.67], [5.12, 8.7, 11.67], [0.04, 13.84, 13.87], [-3.51, 3.96, 13.87], [3.44, 7.15, 13.87], [-0.12, 3.54, 13.87], [5.15, 8.72, 16.09], [1.6, 9.08, 16.09], [3.55, 10.68, 16.38], [0.0, 7.12, 16.38], [-5.15, 5.52, 16.67], [-1.6, 5.16, 16.67], [-0.04, 0.4, 18.89], [3.51, 10.28, 18.89], [-3.44, 7.1, 18.89], [0.12, 10.71, 18.89], [-1.6, 5.16, 21.12], [-5.15, 5.52, 21.12], [0.0, 7.12, 21.41], [3.55, 10.68, 21.41], [1.6, 9.08, 21.7], [5.15, 8.72, 21.7], [0.04, 13.84, 23.92], [-3.51, 3.96, 23.92], [3.44, 7.15, 23.92], [-0.12, 3.54, 23.92], [5.24, 8.82, 26.3], [1.71, 9.0, 26.28], [-3.55, 3.62, 26.43], [-0.0, 7.11, 26.45], [-5.28, 5.42, 26.72], [-1.69, 5.27, 26.7], [6.91, 7.23, 29.25], [3.65, 10.57, 29.24], [-3.52, 7.22, 28.6], [0.01, 10.6, 28.6], [-0.12, 3.63, 31.68], [-3.56, 6.98, 31.68], [-2.6, 4.51, 31.37], [3.02, 3.09, 45.19], [0.42, 7.6, 45.2], [-0.06, 3.56, 45.24], [-3.61, 7.12, 45.23], [-1.61, 7.45, 45.3], [3.17, 5.12, 45.29], [0.27, 5.57, 45.29], [-2.06, 10.35, 45.29], [-3.88, 8.55, 43.77], [2.08, 7.39, 43.77], [1.37, 3.29, 43.77], [0.21, 9.26, 43.77], [1.72, 5.34, 43.77], [-1.83, 8.9, 43.78], [-1.26, 5.91, 43.73], [4.71, 4.77, 43.73], [2.87, 2.93, 42.2], [0.58, 7.76, 42.2], [-1.55, 7.47, 42.21], [-2.11, 10.33, 42.21], [3.16, 5.06, 42.21], [0.29, 5.63, 42.21], [4.68, 4.75, 40.73], [-1.24, 5.94, 40.74], [1.72, 5.34, 40.72], [-1.83, 8.9, 40.72], [0.22, 9.24, 40.68], [1.38, 3.29, 40.68], [2.06, 7.4, 40.68], [-3.88, 8.56, 40.68], [-2.1, 10.34, 39.18], [0.28, 5.61, 39.18], [3.16, 5.07, 39.18], [-1.56, 7.46, 39.18], [3.5, 7.12, 39.16], [-0.06, 10.68, 39.16], [0.54, 7.72, 39.12], [2.91, 2.97, 39.12], [4.65, 4.72, 37.65], [-1.21, 5.97, 37.65], [0.22, 9.26, 37.64], [-3.88, 8.54, 37.64], [1.36, 3.29, 37.64], [2.08, 7.39, 37.64], [2.93, 2.98, 36.18], [0.52, 7.7, 36.18], [-0.06, 3.56, 36.09], [-3.61, 7.11, 36.09], [-1.57, 7.45, 36.13], [3.17, 5.07, 36.13], [0.27, 5.61, 36.13], [-2.1, 10.35, 36.13], [-3.86, 8.58, 34.54], [2.04, 7.37, 34.54], [1.41, 3.31, 34.53], [0.2, 9.21, 34.53], [1.72, 5.34, 34.51], [-1.83, 8.9, 34.51], [-1.27, 5.9, 34.61], [4.72, 4.78, 34.61], [3.06, 3.11, 33.12], [0.39, 7.58, 33.12], [-1.55, 7.49, 33.13], [-2.11, 10.31, 33.13], [3.13, 5.04, 33.13], [0.32, 5.64, 33.14], [6.57, 6.65, 45.19], [-3.13, 4.04, 45.2], [3.5, 7.12, 45.24], [-0.06, 10.68, 45.23], [1.94, 11.01, 45.3], [-0.38, 1.56, 45.29], [3.83, 9.13, 45.29], [-5.61, 6.79, 45.29], [-0.32, 12.11, 43.77], [-1.48, 3.83, 43.77], [4.92, 6.85, 43.77], [-3.34, 5.69, 43.77], [5.28, 8.9, 43.77], [1.72, 12.46, 43.78], [2.29, 9.47, 43.73], [1.15, 1.21, 43.73], [6.42, 6.49, 42.2], [-2.97, 4.2, 42.2], [2.01, 11.03, 42.21], [-5.67, 6.77, 42.21], [-0.4, 1.5, 42.21], [3.85, 9.19, 42.21], [1.13, 1.19, 40.73], [2.32, 9.5, 40.74], [5.28, 8.9, 40.72], [1.72, 12.46, 40.72], [-3.34, 5.68, 40.68], [4.94, 6.85, 40.68], [-1.49, 3.84, 40.68], [-0.33, 12.12, 40.68], [-5.65, 6.78, 39.18], [3.84, 9.17, 39.18], [-0.39, 1.51, 39.18], [1.99, 11.02, 39.18], [-0.06, 3.56, 39.16], [-3.61, 7.12, 39.16], [-3.01, 4.16, 39.12], [6.46, 6.53, 39.12], [1.1, 1.16, 37.65], [2.35, 9.52, 37.65], [-3.34, 5.7, 37.64], [-0.32, 12.1, 37.64], [4.92, 6.85, 37.64], [-1.47, 3.83, 37.64], [6.48, 6.55, 36.17], [-3.04, 4.14, 36.17], [3.51, 7.12, 36.09], [-0.06, 10.68, 36.09], [1.98, 10.99, 36.12], [-0.37, 1.52, 36.12], [3.81, 9.16, 36.12], [-5.65, 6.81, 36.12], [-0.32, 12.15, 34.54], [-1.52, 3.82, 34.54], [4.96, 6.85, 34.53], [-3.34, 5.65, 34.53], [5.28, 8.9, 34.53], [1.72, 12.46, 34.52], [2.27, 9.45, 34.56], [1.18, 1.24, 34.56], [6.56, 6.64, 33.1], [-3.11, 4.04, 33.1], [2.02, 11.05, 33.14], [-5.68, 6.75, 33.14], [-0.42, 1.49, 33.14], [3.87, 9.18, 33.15]], "relaxed_positions_A": [[3.63, 3.91, 6.54], [2.03, 5.37, 6.79], [-1.62, 12.12, 6.74], [-0.09, 7.72, 8.85], [-3.64, 9.92, 8.58], [3.83, 6.9, 8.88], [0.22, 3.66, 8.92], [-1.59, 12.23, 11.01], [1.99, 5.5, 10.99], [0.02, 0.05, 11.32], [-3.54, 10.63, 11.39], [1.6, 1.99, 11.67], [-1.99, 8.7, 11.67], [0.04, 6.72, 13.87], [3.6, 3.96, 13.87], [-3.67, 7.15, 13.87], [-0.12, 10.66, 13.87], [-1.95, 8.72, 16.09], [1.6, 1.96, 16.09], [3.55, 3.56, 16.38], [0.0, 0.0, 16.38], [1.95, 5.52, 16.67], [-1.6, 12.28, 16.67], [-0.04, 7.52, 18.89], [-3.6, 10.28, 18.89], [3.67, 7.1, 18.89], [0.12, 3.58, 18.89], [-1.6, 12.28, 21.12], [1.95, 5.52, 21.12], [0.0, 0.0, 21.41], [3.55, 3.56, 21.41], [1.6, 1.96, 21.7], [-1.95, 8.72, 21.7], [0.04, 6.72, 23.92], [3.6, 3.96, 23.92], [-3.67, 7.15, 23.92], [-0.12, 10.66, 23.92], [-1.82, 8.88, 26.26], [1.72, 1.78, 26.26], [3.52, 3.58, 26.44], [-0.05, 14.19, 26.43], [1.76, 5.35, 26.62], [-1.8, 12.44, 26.61], [0.06, 7.38, 29.09], [-3.67, 10.43, 29.1], [3.48, 7.24, 28.53], [0.02, 3.44, 28.53], [-0.09, 10.8, 31.61], [3.58, 7.06, 31.61], [6.04, 6.13, 31.34], [-3.48, 3.91, 6.54], [-5.08, 5.37, 6.79], [-1.62, 5.0, 6.74], [-0.09, 0.6, 8.85], [3.47, 9.92, 8.58], [-3.28, 6.9, 8.88], [0.22, 10.78, 8.92], [-1.59, 5.11, 11.01], [-5.12, 5.5, 10.99], [0.02, 7.17, 11.32], [3.57, 10.63, 11.39], [1.6, 9.11, 11.67], [5.12, 8.7, 11.67], [0.04, 13.84, 13.87], [-3.51, 3.96, 13.87], [3.44, 7.15, 13.87], [-0.12, 3.54, 13.87], [5.15, 8.72, 16.09], [1.6, 9.08, 16.09], [3.55, 10.68, 16.38], [0.0, 7.12, 16.38], [-5.15, 5.52, 16.67], [-1.6, 5.16, 16.67], [-0.04, 0.4, 18.89], [3.51, 10.28, 18.89], [-3.44, 7.1, 18.89], [0.12, 10.71, 18.89], [-1.6, 5.16, 21.12], [-5.15, 5.52, 21.12], [0.0, 7.12, 21.41], [3.55, 10.68, 21.41], [1.6, 9.08, 21.7], [5.15, 8.72, 21.7], [0.04, 13.84, 23.92], [-3.51, 3.96, 23.92], [3.44, 7.15, 23.92], [-0.12, 3.54, 23.92], [5.29, 8.88, 26.3], [1.75, 8.95, 26.26], [-3.56, 3.61, 26.44], [-0.01, 7.1, 26.44], [-5.34, 5.35, 26.66], [-1.77, 5.34, 26.61], [6.95, 7.16, 29.21], [3.64, 10.64, 29.2], [-3.58, 7.21, 28.53], [-0.02, 10.6, 28.53], [-0.12, 3.62, 31.61], [-3.55, 6.99, 31.61], [-2.58, 4.54, 31.34], [3.02, 3.09, 45.16], [0.43, 7.59, 45.16], [-0.05, 3.56, 45.2], [-3.6, 7.12, 45.19], [-1.6, 7.45, 45.26], [3.18, 5.12, 45.26], [0.28, 5.56, 45.26], [-2.05, 10.35, 45.25], [-3.87, 8.55, 43.74], [2.08, 7.38, 43.73], [1.38, 3.29, 43.73], [0.22, 9.25, 43.74], [1.73, 5.33, 43.74], [-1.82, 8.89, 43.74], [-1.25, 5.91, 43.69], [4.71, 4.77, 43.69], [2.87, 2.92, 42.16], [0.59, 7.75, 42.16], [-1.54, 7.46, 42.17], [-2.11, 10.33, 42.18], [3.16, 5.06, 42.17], [0.3, 5.62, 42.17], [4.69, 4.74, 40.7], [-1.23, 5.93, 40.7], [1.73, 5.34, 40.68], [-1.83, 8.9, 40.68], [0.22, 9.24, 40.65], [1.39, 3.29, 40.64], [2.07, 7.39, 40.65], [-3.87, 8.56, 40.64], [-2.09, 10.34, 39.14], [0.29, 5.61, 39.15], [3.17, 5.07, 39.14], [-1.56, 7.46, 39.15], [3.5, 7.12, 39.12], [-0.05, 10.68, 39.12], [0.55, 7.72, 39.09], [2.92, 2.96, 39.08], [4.65, 4.71, 37.61], [-1.19, 5.97, 37.61], [0.22, 9.26, 37.61], [-3.87, 8.54, 37.61], [1.37, 3.28, 37.61], [2.09, 7.39, 37.61], [2.93, 2.98, 36.15], [0.53, 7.7, 36.15], [-0.05, 3.55, 36.05], [-3.61, 7.12, 36.05], [-1.56, 7.44, 36.07], [3.19, 5.08, 36.07], [0.27, 5.6, 36.07], [-2.08, 10.36, 36.07], [-3.85, 8.58, 34.56], [2.05, 7.36, 34.56], [1.41, 3.31, 34.56], [0.2, 9.22, 34.56], [1.73, 5.34, 34.44], [-1.82, 8.9, 34.44], [-1.27, 5.89, 34.55], [4.73, 4.79, 34.55], [3.03, 3.08, 33.13], [0.43, 7.6, 33.13], [-1.54, 7.45, 33.09], [-2.1, 10.34, 33.09], [3.17, 5.05, 33.09], [0.29, 5.63, 33.09], [6.58, 6.65, 45.16], [-3.12, 4.03, 45.16], [3.5, 7.12, 45.2], [-0.05, 10.68, 45.19], [1.95, 11.01, 45.26], [-0.38, 1.56, 45.26], [3.83, 9.12, 45.26], [-5.61, 6.79, 45.25], [-0.32, 12.11, 43.74], [-1.47, 3.82, 43.73], [4.93, 6.85, 43.73], [-3.33, 5.69, 43.74], [5.28, 8.89, 43.74], [1.73, 12.45, 43.74], [2.3, 9.47, 43.69], [1.16, 1.21, 43.69], [6.43, 6.48, 42.16], [-2.97, 4.19, 42.16], [2.01, 11.02, 42.17], [-5.66, 6.77, 42.18], [-0.39, 1.5, 42.17], [3.85, 9.18, 42.17], [1.14, 1.18, 40.7], [2.32, 9.49, 40.7], [5.28, 8.9, 40.68], [1.73, 12.46, 40.68], [-3.33, 5.68, 40.65], [4.94, 6.85, 40.64], [-1.48, 3.83, 40.65], [-0.32, 12.12, 40.64], [-5.65, 6.78, 39.14], [3.84, 9.17, 39.15], [-0.39, 1.51, 39.14], [2.0, 11.02, 39.15], [-0.05, 3.55, 39.12], [-3.6, 7.12, 39.12], [-3.01, 4.15, 39.09], [6.47, 6.52, 39.08], [1.1, 1.15, 37.61], [2.36, 9.53, 37.61], [-3.33, 5.7, 37.61], [-0.32, 12.1, 37.61], [4.92, 6.85, 37.61], [-1.47, 3.83, 37.61], [6.48, 6.54, 36.15], [-3.02, 4.14, 36.15], [3.51, 7.13, 36.05], [-0.04, 10.68, 36.05], [1.99, 11.0, 36.06], [-0.36, 1.52, 36.06], [3.82, 9.16, 36.06], [-5.64, 6.8, 36.06], [-0.29, 12.14, 34.56], [-1.51, 3.8, 34.56], [4.97, 6.87, 34.56], [-3.36, 5.65, 34.56], [5.28, 8.9, 34.4], [1.73, 12.46, 34.4], [2.28, 9.45, 34.52], [1.18, 1.23, 34.52], [6.53, 6.6, 33.08], [-3.07, 4.07, 33.08], [2.0, 11.0, 33.09], [-5.65, 6.79, 33.09], [-0.37, 1.51, 33.09], [3.83, 9.17, 33.09]], "largest_force_eV_per_A": 0.025}, "notes_on_the_results": {"warnings": ["Alone, the slab of Sr₃SiO has states deep in its gap, as a face that isn't fully reconstructed does. Its bare levels, the dipole and the work may therefore be far from a real surface's, and so may the line-up where the crystals hardly bond.", "The Fermi level has reached r²SCAN's own valence band, whose carriers hold it back, so the barriers are less sure. The edges are read just behind the relaxed atoms.", "A negative barrier's size isn't reliable, since the edges were corrected after the charge had settled, and the k-mesh misses the band's extremum. It means that there is little or no barrier, and that the other is about the gap.", "The joined cell has rearranged, moving an atom of O in Sr₃SiO by 3.6 Å, and another search could end elsewhere.", "The crystals have begun to react or mix, and the values include that. These atoms have lost at least half of their shortest bonds to their own crystal, and are bonded to the other: 1 Sr of Sr₃SiO (from O to Ta)."]}, "run_times": ["structure search with the learned potential PET-MAD and D3 (232 atoms): 523 s on 16 vCPUs (Intel Xeon).", "r²SCAN+rVV10 potentials and edges of a bulk crystal in our DFT code (20 atoms): 8 s on 16 vCPUs (AMD EPYC).", "HSE06 band edges of a bulk crystal in our DFT code (20 atoms): 11 s on 60 vCPUs (AMD EPYC).", "r²SCAN+rVV10 relaxation of a slab in our DFT code, 7 runs (100 to 232 atoms): 87 to 2,698 s each on 16 vCPUs (AMD EPYC).", "r²SCAN+rVV10 single point of a slab in our DFT code, 3 runs (232 atoms): 317 to 675 s each on 60 vCPUs (AMD EPYC, Intel Xeon).", "r²SCAN+rVV10 single point of a slab in our DFT code, 4 runs (100 to 132 atoms): 89 to 187 s each on 16 vCPUs (AMD EPYC)."]}